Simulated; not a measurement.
{"formula": "AlTi2V2S8", "space_group": "Imm2", "property": "effective masses", "method": {"name": "r²SCAN without spin–orbit coupling or phonons, as the bare bands' conductivity masses, averaged over each edge's carriers at 300 K", "program": "The DFT code and BoltzTraP2 26.3.1", "known_error": "We have no test on magnets or on bands as narrow as its holes', whose masses depend strongly on the functional, and whose real carriers often hop as small polarons."}, "notes": ["A carrier's mass is the harmonic mean over directions.", "The distance to the next band is the least at one k-point, among the states within 0.1 eV of the edge.", "The moments are held in their order, which a real crystal may have lost at 300 K. Another order, even of nearly the same energy, can halve or double a heavy mass.", "Values are capped at 50 mₑ. A heavier mass is only rough, and the interpolation's noise can make it far too light.", "The remaining notes are on the crystal's structure and ground state.", "r²SCAN can choose the wrong magnetic order, or give one to a crystal that really has none."], "caution": "Some of these results are doubtful; see the notes after them.", "structure": {"cell": {"a": 6.974, "b": 7.026, "c": 9.964}, "sites": [["Al", "2a", 0, 0, 0], ["Ti", "4d", 0, 0.2284, 0.3862], ["V", "4c", 0.2193, 0, 0.6069], ["S", "4c", 0.2437, 0, 0.3674], ["S", "4c", 0.2578, 0, 0.8594], ["S", "4d", 0, 0.2557, 0.6175], ["S", "4d", 0, 0.271, 0.1255]], "relaxed_in": "r²SCAN", "starting_structure": "a guess, made by putting other elements into another crystal's structure, and relaxing or resizing it with learned potentials"}, "values": {"electron_mass_mₑ": 0.87, "electron_masses_by_direction_mₑ": {"along b": 0.52, "along a": 0.66, "along c": "over 50"}, "electron_density_of_states_mass_mₑ": 1.6, "effective_density_of_conduction_states_at_300_K_per_cm3": 5.2e+19, "distance_to_the_next_conduction_band_of_its_spin_eV": 0.1, "hole_mass_mₑ": 4.2, "hole_masses_by_direction_mₑ": {"along a": 3.2, "along b": 4.3, "along c": 6.2}, "hole_density_of_states_mass_mₑ": 3.3, "effective_density_of_valence_states_at_300_K_per_cm3": 1.5e+20, "distance_to_the_next_valence_band_of_its_spin_eV": 0.24}, "ground_state": {"method": "r²SCAN", "program": "dft", "energy_above_hull_meV_per_atom": 0, "magnetic_order": "antiferromagnetic"}, "notes_on_the_results": {"notes": ["Electrons: 0.52 mₑ along b, 0.66 along a and 140 along c, with a harmonic mean of 0.87. Their density-of-states mass, with all bands and valleys, is 1.62 mₑ. At the edge's own wavevector, the next band of its spin lies 0.18 eV higher. Among the states within 0.1 eV of the edge, that vertical distance falls to about 0.10 eV.", "The gap of these bands, 0.12 eV, is well under HSE06's, 1.01, but HSE06 can overstate the gaps of such compounds, so either may be the nearer.", "The real crystal may be a metal, without these band edges.", "The magnetic cell is twice as large as the crystal's primitive cell. That folds the bands, so the next band can be the same one, brought from another wavevector.", "The remaining notes are on the crystal's structure and ground state.", "Calculated moments can open a gap as narrow as this crystal's in one that is really a metal, as r²SCAN's do in TaSe₂, though a real gap may also be wider."]}, "run_times": {"this_property": ["r²SCAN single point with band energies, 7 runs (26 atoms, 192 k-points, spin-polarised): from 32 s (bands at 9 k-points) to 3.3 min (bands at 320 k-points) on 16 vCPUs (AMD EPYC), summing to 12 min.", "BoltzTraP2, band interpolation and Boltzmann transport (26 atoms, 10 bands, 306 irreducible k-points): 8 s on 4 vCPUs (AMD EPYC).", "Together these used 3.2 vCPU-hours."]}}